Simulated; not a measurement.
{"formula": "Fr2HgI2Cl2", "space_group": "P2_1/m", "property": "orbital make-up of the electronic states", "method": {"name": "r²SCAN+rVV10, with Löwdin's projections of the states", "program": "our DFT code", "known_error": "In our tests on 61 crystals, our DFT code and VASP agreed within 0.05 eV on a centre and 1 point on a share nine times in ten, but another choice of orbitals often changes a share by 10 to 60% of itself, and typically moves a centre by 0.1 eV, or by 0.3 for an early metal's d and 0.7 for a metal's p."}, "notes": ["Our DFT code projects the states on free atoms' orbitals, made orthogonal by Löwdin's method, and our own script averages over energy, so counts and shares are approximate.", "A shell's centre is the mean energy of the middle 80% of its filled states, over all its element's atoms, and its marks are the means around their 10% and 90% points. Its count includes its share of the bonds, so a formally empty shell has one too.", "Energies are from the valence-band top, and states are counted down to −17 eV. A shell may have gaps between its marks, so its centre is a mean and needn't be a level. Weight in a distant band can pull a mark far out, and the centre too.", "The shares of the highest filled and the lowest empty state are means over any states that are degenerate with them. Those within 0.3 eV can differ, since a flatter band nearby can outweigh that state.", "These states are calculated without spin–orbit coupling, which would split Hg 5d and I 5p.", "The remaining notes are on the crystal's structure and ground state.", "Nearly all the compounds of Fr from which the hull is built are copies of like elements' compounds, so a missing competing phase is likelier than usual.", "The gap of a halide in r²SCAN+rVV10 is typically 25 to 35% too narrow, by our tests.", "With spin–orbit coupling a gap in r²SCAN+rVV10 is usually too narrow, so it needn't be nearer the real one than the gap without."], "caution": "Some of these results are doubtful; see the notes after them.", "values": {"filled_shells": {"Hg 5d": {"electrons_per_atom": 10.0, "centre_eV": -5.5, "lower_mark_eV": -5.8, "upper_mark_eV": -4.3}, "I 5p": {"electrons_per_atom": 5.5, "centre_eV": -0.72, "lower_mark_eV": -2.7, "upper_mark_eV": -0.2}, "Cl 3p": {"electrons_per_atom": 5.7, "centre_eV": -1.17, "lower_mark_eV": -3.2, "upper_mark_eV": -0.5}}, "shares_within_0.3_eV_of_the_valence_band_top_percent": {"I 5p": 75, "Cl 3p": 19, "Hg 5d": 4, "the rest": 2}, "shares_within_0.3_eV_of_the_conduction_band_bottom_percent": {"I 5p": 27, "Cl 3p": 10, "the rest": 63}, "shares_of_the_highest_filled_state_percent": {"I 5p": 71, "Cl 3p": 25, "Hg 5d": 3, "the rest": 1}, "shares_of_the_lowest_empty_state_percent": {"I 5p": 24, "Cl 3p": 8, "the rest": 67}}, "structure": {"cell": {"a": 7.903, "b": 7.722, "c": 10.19, "beta": 109.09}, "sites": [["Fr", "2e", 0.2023, 0.25, 0.0502], ["Fr", "2e", 0.1925, 0.25, 0.5489], ["Hg", "2e", 0.7516, 0.25, 0.6892], ["I", "2e", 0.6117, 0.25, 0.4053], ["I", "2e", 0.6151, 0.25, 0.9036], ["Cl", "4f", 0.0098, 0.5028, 0.2503]], "relaxed_in": "r²SCAN+rVV10", "starting_structure": "a guess, made by putting other elements into another crystal's structure, with its cell estimated from like compounds, by learned potentials and a fit to DFT's volumes"}, "ground_state": {"method": "r²SCAN+rVV10", "program": "our DFT code", "energy_above_hull_meV_per_atom": 0, "magnetic_order": "none"}, "notes_on_the_results": {"notes": ["The rest of the states lies in shells that aren't named, such as most elements' outer s, or in no orbital, as between the atoms. At the conduction-band bottom it is so large that the named shells are a poor description. Most metals' empty p shells aren't projected on, so their neighbours' counts and shares take in part of that weight."]}, "run_times": {"this_property": ["Our DFT code, r²SCAN+rVV10 single point with density of states (14 atoms, 48 k-points, 336-point k-mesh for the density of states): 1.7 min on 16 vCPUs (Intel Xeon)."]}}